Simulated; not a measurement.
{"formula": "Sr6Ta2O11", "space_group": "P1", "property": "Bader charges", "method": {"name": "r²SCAN, with Bader's analysis of the density", "program": "our DFT code", "known_error": "In our tests on over 100 crystals, our DFT code's and VASP's mean charges of an element differed by 0.01 e in the median, and by about 0.3 e at most, in perchlorates, where our DFT code's match a calculation with all the electrons."}, "notes": ["Sites are numbered by element in the order of the structure's list, and are given only where an element's atoms differ by 0.05 e or more.", "A Bader charge is not an oxidation state: in a salt it's usually smaller, and in an alloy it also counts how the atoms share the space.", "Our own script averages the atoms' charges, and gives any maximum of the density on a bond between two like atoms of a non-metal or metalloid to those atoms.", "The values leave out spin–orbit coupling.", "The remaining notes are on the crystal's structure and ground state.", "In a wide-gap oxide of Ti, V, Nb, Ta, Mo or W, the gap in r²SCAN is typically 0 to 15% below the measured edge of absorption, by our tests."], "values": {"mean_charges_e": {"Sr": 1.6, "Ta": 2.91, "O": -1.4}, "charges_of_unlike_sites_e": {"Ta1": 2.85, "Ta2": 2.96, "Ta3": 2.85, "Ta4": 2.96, "O1": -1.39, "O2": -1.42, "O3": -1.43, "O4": -1.43, "O5": -1.42, "O6": -1.34, "O7": -1.41, "O8": -1.34, "O9": -1.4, "O10": -1.42, "O11": -1.34, "O12": -1.41, "O13": -1.34, "O14": -1.4, "O15": -1.42, "O16": -1.43, "O17": -1.42, "O18": -1.4, "O19": -1.42, "O20": -1.41, "O21": -1.41, "O22": -1.42}, "mean_basin_volumes_Å3": {"Sr": 16.9, "Ta": 9.8, "O": 15.6}}, "structure": {"cell": {"a": 5.954, "b": 5.966, "c": 19.298, "alpha": 81.73, "beta": 82.44, "gamma": 60.07}, "sites": [["Sr", "1a", 0, 0, 0], ["Sr", "1a", 0.0256, 0.0806, 0.8167], ["Sr", "1a", 0.1771, 0.2619, 0.4031], ["Sr", "1a", 0.227, 0.3584, 0.2198], ["Sr", "1a", 0.3083, 0.3153, 0.031], ["Sr", "1a", 0.3883, 0.4431, 0.6894], ["Sr", "1a", 0.4731, 0.588, 0.5004], ["Sr", "1a", 0.5251, 0.634, 0.318], ["Sr", "1a", 0.6629, 0.7177, 0.9021], ["Sr", "1a", 0.6915, 0.7953, 0.7196], ["Sr", "1a", 0.8275, 0.8898, 0.53], ["Sr", "1a", 0.8763, 0.0434, 0.1891], ["Ta", "1a", 0.0281, 0.2448, 0.6099], ["Ta", "1a", 0.3413, 0.3997, 0.8602], ["Ta", "1a", 0.6735, 0.6795, 0.1099], ["Ta", "1a", 0.8482, 0.9567, 0.3596], ["O", "1a", 0.004, 0.6796, 0.1099], ["O", "1a", 0.0535, 0.5185, 0.796], ["O", "1a", 0.0815, 0.0699, 0.2971], ["O", "1a", 0.0965, 0.6712, 0.9241], ["O", "1a", 0.1481, 0.7036, 0.4169], ["O", "1a", 0.1602, 0.061, 0.5296], ["O", "1a", 0.1858, 0.4721, 0.5815], ["O", "1a", 0.2167, 0.1076, 0.6906], ["O", "1a", 0.2324, 0.1551, 0.9129], ["O", "1a", 0.4445, 0.6447, 0.8031], ["O", "1a", 0.4839, 0.8052, 0.0295], ["O", "1a", 0.5164, 0.0378, 0.1381], ["O", "1a", 0.5402, 0.5542, 0.1903], ["O", "1a", 0.5434, 0.2004, 0.3057], ["O", "1a", 0.5893, 0.1205, 0.7991], ["O", "1a", 0.6265, 0.2902, 0.925], ["O", "1a", 0.6256, 0.8415, 0.4226], ["O", "1a", 0.6985, 0.5753, 0.6103], ["O", "1a", 0.7523, 0.239, 0.4221], ["O", "1a", 0.8009, 0.0872, 0.6374], ["O", "1a", 0.8986, 0.3212, 0.0817], ["O", "1a", 0.9287, 0.6892, 0.2947]], "relaxed_in": "r²SCAN", "starting_structure": "a guess, made by putting other elements into another crystal's structure, and relaxing or resizing it with learned potentials"}, "ground_state": {"method": "r²SCAN", "program": "our DFT code", "energy_above_hull_meV_per_atom": 0, "magnetic_order": "none"}, "run_times": {"this_property": ["Our DFT code, r²SCAN single point with Bader charges (38 atoms, 84 k-points): 52 s on 16 vCPUs (AMD EPYC)."]}}